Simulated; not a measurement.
{"series": "Adsorption of NH2 on β-Ga₂O₃(010)", "what_changes": "how the surface is ended", "about": "These values are gathered from the members' own records, and the series may have further members that aren't given here. A pair of members is compared in the methods that have both. The methods disagree on it if two put it in opposite orders, each by more than any stated margin, and it's otherwise too close to tell if one is within that margin. Signs are counted likewise. A percentage is null where the mean size is within the margin. Agreement between methods doesn't show that they're right.", "quantities": [{"quantity": "adsorption energy, in eV", "methods_and_checks": ["Plane-wave PAW DFT, with one adsorbate in a periodic slab's cell. A learned potential proposed the poses, r²SCAN+rVV10 relaxed the best, and the other functionals took its lowest structure, which they relaxed again on metals and left as it was elsewhere, so another form may be lower in them. Each value is for the lowest structure found in which the adsorbate stays whole, counted from the clean slab and the free adsorbate, and is negative for binding. A member that reacted in every start, or in effect in its lowest structure, is missing. Reactions weren't searched for and no barrier was calculated, so a member with no remark on a lower product may be only metastable too. Members can also differ in their cell, as each one's coverage shows, and unlike surfaces in their slab's thickness and in how fully they're ended."], "members": [{"member": "bare β-Ga₂O₃(010)", "note": "0.7 per nm²; N bonded to the surface's Ga at 1.98 Å; counted from a metastable form of the clean slab; on a denser k-mesh than usual; this state may have a partly filled band, so its energy may depend more than usual on the coverage; its class is unchecked against measurements; its own record has a doubt", "r²SCAN+rVV10": -3.02, "rev-vdW-DF2": -3.15, "RPBE-D3": -2.91}, {"member": "fluorinated β-Ga₂O₃(010), with 2.9 terminal F and 8.7 bridging F per nm²", "note": "0.7 per nm²; N bonded to the surface's Ga at 1.96 Å, hydrogen-bonded; counted from a metastable form of the clean slab; its class is unchecked against measurements", "r²SCAN+rVV10": -1.82, "rev-vdW-DF2": -1.63, "RPBE-D3": -1.42, "HSE06-D3": -1.73, "ωB97M-V": -1.72}, {"member": "hydroxylated β-Ga₂O₃(010), with 5.8 terminal OH and 5.8 bridging OH per nm²", "note": "0.7 per nm²; N bonded to the surface's Ga at 2.10 Å; counted from a metastable form of the clean slab; its class is unchecked against measurements", "r²SCAN+rVV10": -0.93, "rev-vdW-DF2": -0.81, "RPBE-D3": -0.7, "HSE06-D3": -0.78, "ωB97M-V": -0.83}], "agreement": {"margin": 0.05, "all methods": {"on_each_member's_sign": {"agree": 3, "disagree": 0}, "on_each_pair's_order": {"agree": 3, "disagree": 0}}, "rev-vdW-DF2 against r²SCAN+rVV10": {"on_each_member's_sign": {"agree": 3, "disagree": 0}, "on_each_pair's_order": {"agree": 3, "disagree": 0}, "mean_difference": 0.06, "mean_absolute_difference_as_percent_of_the_mean_size": 7.6, "mean_absolute_difference_in_changes_between_members_as_percent_of_their_mean_size": 15.3}, "RPBE-D3 against r²SCAN+rVV10": {"on_each_member's_sign": {"agree": 3, "disagree": 0}, "on_each_pair's_order": {"agree": 3, "disagree": 0}, "mean_difference": 0.247, "mean_absolute_difference_as_percent_of_the_mean_size": 12.8, "mean_absolute_difference_in_changes_between_members_as_percent_of_their_mean_size": 13.9}, "HSE06-D3 against r²SCAN+rVV10": {"on_each_member's_sign": {"agree": 2, "disagree": 0}, "on_each_pair's_order": {"agree": 1, "disagree": 0}, "mean_difference": 0.12, "mean_absolute_difference_as_percent_of_the_mean_size": 8.7, "mean_absolute_difference_in_changes_between_members_as_percent_of_their_mean_size": 6.7}, "ωB97M-V against r²SCAN+rVV10": {"on_each_member's_sign": {"agree": 2, "disagree": 0}, "on_each_pair's_order": {"agree": 1, "disagree": 0}, "mean_difference": 0.1, "mean_absolute_difference_as_percent_of_the_mean_size": 7.3, "mean_absolute_difference_in_changes_between_members_as_percent_of_their_mean_size": 0.0}}}]}